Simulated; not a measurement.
{"reaction": "RhF6 + CH3C(O)OH → Rh(CH3C(O)O)F5 + HF", "what": "Protolysis in the gas: the CH3C(O)O of CH3C(O)OH takes the place of F on Rh, and that leaves with its H.", "abbreviations": {"CH3C(O)O": "acetate"}, "about": "One reaction of two uncharged molecules in the gas. The first is a precursor for atomic layer or chemical vapour deposition, a fragment of one or the product of its earlier exchanges, and the other a co-reactant, etchant, by-product or radical that it may meet. Such reactions run where doses overlap, and are only analogues of those on a surface. The reaction was listed by rule, so the same pair may react faster in another way, and its molecules may never have been made. Each is taken as a monomer, though some, such as BH3 and many of Al's, dimerise. Formulas show which atoms are joined, and no multiple bonds.", "method": {"program": "PySCF 2.15.1, in Gaussian basis sets with density fitting. Elements beyond Kr have scalar-relativistic core potentials, and lighter ones no relativity.", "search": "The learned potential OrbMol-v2 searched each molecule's shapes, conformers and spins. It sought the path from random guesses with the bonds half made, and by drawing the free molecules together, and followed each saddle down on both sides. Isomers of one complex are taken to interconvert freely.", "structures": "The lowest few forms of each molecule and the lowest path's saddles were relaxed in ωB97X-D3(BJ), in def2-TZVP with def2-SVP on C and H. So were that path's intermediates, and the reactants' complex and the deepest one where the potential binds them by over 34 kJ/mol, in one whole spin. That functional also gave the harmonic vibrations (by finite differences), the dipoles, the Mayer bond orders and the Hirshfeld charges, whose free atoms are spherical, spin-restricted Hartree–Fock ones.", "energies": "Single points on those structures in def2-TZVPD, with no counterpoise correction. ωB97M-V is the main method, and each molecule has the spin that is lowest in it. Open shells are unrestricted, and so is a singlet saddle, pair's complex or molecule with a partly filled d shell, where ωB97X-D3(BJ) finds that lower. Those states were tested for stability only in that functional, from which the others start. The d⁰ molecules of Cr, Ru and Os were tested too, unless a doubt says otherwise, but are taken as open shells only where all four functionals prefer that by 8 kJ/mol or more, since exact exchange favours it. Other singlet molecules are restricted and untested. r²SCAN has no exact exchange, and usually puts barriers too low. Spin–orbit coupling is left out, but for the levels of free O, OH and halogen atoms, which are from separate first-order PBE0 runs in our DFT code.", "thermal_terms": "Ideal gases at 1 bar, of rigid rotors with unscaled harmonic vibrations, each in one conformer. The entropy of modes under about 100 cm⁻¹ is damped by Grimme's formula. All the methods share these terms.", "rates": "Transition-state theory from the free reactants over each saddle, with Eckart's tunnelling. That is in series with their meeting, as hard spheres 5 Å across, and with the products' parting, by detailed balance with such a meeting (or for a single product, with its falling apart at kT/h). They're forward rates, in the limit of high pressure, with any complex in a steady state. An error of 10 kJ/mol changes one eightfold at 300 °C. The shared entropies' error can be tenfold too, and isn't in the spread."}, "known_errors": ["Against measurements on small molecules, ωB97M-V missed three of our five marks. Its reaction enthalpies are off by 7 kJ/mol on average (8%) in 27 cases with no transition metal, which passed, and by 20 (24%) in 14 with one, which missed. Its 16 rates of abstraction are off threefold on average, which passed. Its 12 other rates are off twentyfold, and their changes between like cases by 106%, which missed. The worst are its only two of transition metals: Ti(NMe2)4 with NH3 is ten million times too slow, for no known reason, and Fe(CO)4 with H2, which changes spin, 20,000 times too fast. Its 20 activation energies are off by 7 kJ/mol (42%), which missed. In that order CCSD(T), which lacks that Ti case, is off by 6%, 16%, elevenfold, eightfold and 21%. Four more cases have no calculated rate. Nearly all the rates are of silanes and germanes, and none is of Mo, W, Ru, Rh or Ir, nor of an exchange between centres, a silylation, an addition to an oxo or a transfer of O.", "In 47 random cases with a rate, most of them small, a separate search from other random starts gave one over ten times higher in 1 (2%), by 300,000 times, and over ten times lower in 2.", "DFT refines only the potential's lowest saddle for a stage, unless that fails. "], "molecules": {"RhF6": {"spin": "quartet", "reacting_bonds": ["Rh–F 1.81 Å, order 0.90"], "charges_e": ["Rh +1.05"], "dipole_D": 0.0, "symmetry_number": 24}, "CH3C(O)OH": {"spin": "singlet", "reacting_bonds": ["H–O 0.97 Å, order 0.95"], "dipole_D": 1.77, "symmetry_number": 1}, "Rh(CH3C(O)O)F5": {"spin": "quartet", "other_spins_over_it_kJ_mol": {"doublet, as one determinant that mixes spins (⟨S²⟩ is 1.76 in ωB97M-V), so the pure spin's gap can be far from this": {"ωB97M-V": 4.2, "PW6B95-D3(BJ)": 9.6, "PBE0-D3(BJ)": 11.5, "r²SCAN-D4": 31.9}}, "reacting_bonds": ["Rh–O 2.03 Å, order 0.52; summed over that group's 2 donor atoms, 0.54"], "charges_e": ["Rh +0.89"], "dipole_D": 7.93, "symmetry_number": 1}, "HF": {"spin": "singlet", "reacting_bonds": ["H–F 0.93 Å, order 0.97"], "dipole_D": 1.9, "symmetry_number": 1}}, "reaction_enthalpy_at_298_K_kJ_mol": {"ωB97M-V": -106.9, "PW6B95-D3(BJ)": -91.8, "PBE0-D3(BJ)": -80.0, "r²SCAN-D4": -39.8, "range": "67.1 kJ/mol, 84% of their mean size", "signs": "agree"}, "of_which_zero_point_kJ_mol": -11.5, "reaction_entropy_at_298_K_J_mol_K": -4.6, "ωB97M-V_reaction_free_energy_at_1_bar_kJ_mol": {"100 °C": -104.9, "200 °C": -104.2, "300 °C": -103.7, "400 °C": -103.3}, "paths": [{"whole_spin": "quartet", "tries": 176, "path": "The lowest found. A lower one may exist.", "stages": [{"saddle_between": "the reactants' complex and the products' complex, by descents in DFT", "imaginary_mode_cm-1": "130i", "enthalpy_over_the_free_reactants_at_298_K_kJ_mol": {"ωB97M-V": -32.1, "PW6B95-D3(BJ)": -12.7, "PBE0-D3(BJ)": 3.9, "r²SCAN-D4": 58.9, "range": "91.0 kJ/mol, 338% of their mean size", "signs": "differ"}, "of_which_zero_point_kJ_mol": -8.9, "entropy_at_298_K_J_mol_K": -121.2, "parting": ["Rh–F 2.74 Å, order 0.15", "H–O 1.70 Å, order 0.06"], "forming": ["Rh–O 2.75 Å, order 0.11", "H–F 0.94 Å, order 0.91"], "charge_on_the_first_reactants_atoms_e": -0.33, "spin_on_them": 2.0, "structure_Å": "Rh 0.00 0.00 0.00; F 0.24 -0.73 -1.71; F -0.30 0.67 1.69; F 1.64 2.13 0.54; F -1.50 0.84 -0.58; F -0.85 -1.51 0.48; F 1.64 -0.59 0.45; C -0.79 1.46 -3.58; H -1.70 1.69 -3.02; H -0.89 1.78 -4.63; H -0.60 0.37 -3.52; C 0.36 2.14 -2.90; O 0.96 3.03 -3.66; O 0.75 1.97 -1.76; H 1.61 2.42 -0.36"}], "lowest_complexes_found": [{"what": "the products' complex", "enthalpy_over_the_free_reactants_at_298_K_kJ_mol": {"ωB97M-V": -144.8, "PW6B95-D3(BJ)": -122.5, "PBE0-D3(BJ)": -110.2, "r²SCAN-D4": -61.1, "range": "83.7 kJ/mol, 76% of their mean size", "signs": "agree"}, "entropy_at_298_K_J_mol_K": -127.5, "parting": ["Rh–F 3.75 Å, order 0.00", "H–O 2.96 Å, order 0.00"], "forming": ["Rh–O 2.04 Å, order 0.48", "H–F 0.95 Å, order 0.89"], "charge_on_the_first_reactants_atoms_e": -0.44, "spin_on_them": 2.02}, {"what": "the reactants' complex", "enthalpy_over_the_free_reactants_at_298_K_kJ_mol": {"ωB97M-V": -130.3, "PW6B95-D3(BJ)": -106.3, "PBE0-D3(BJ)": -99.1, "r²SCAN-D4": -50.7, "range": "79.6 kJ/mol, 82% of their mean size", "signs": "agree"}, "entropy_at_298_K_J_mol_K": -134.9, "parting": ["Rh–F 2.02 Å, order 0.42", "H–O 1.20 Å, order 0.50"], "forming": ["Rh–O 3.72 Å, order 0.00", "H–F 1.14 Å, order 0.51"], "charge_on_the_first_reactants_atoms_e": -0.48, "spin_on_them": 2.0}]}], "rates": {"°C": [100, 200, 300, 400], "log10_rate_constant_cm3_per_molecule_and_s": {"ωB97M-V": [-9.5, -9.6, -9.9, -10.2], "PW6B95-D3(BJ)": [-11.1, -11.4, -11.5, -11.6], "PBE0-D3(BJ)": [-13.4, -13.2, -13.0, -12.9], "r²SCAN-D4": [-21.1, -19.3, -18.0, -17.2], "range": [11.6, 9.7, 8.1, 7.0]}, "ωB97M-V_log10_chance_per_collision": [0.0, -0.2, -0.5, -0.8], "ωB97M-V_limited_at_300_°C_by": "a saddle", "ωB97M-V_tunnelling_factor_at_the_highest_saddle": [1.0, 1.0, 1.0, 1.0]}, "doubts": ["Some of these results are doubtful; see the notes after them."], "notes_on_the_results": {"doubts": ["Its highest saddle lies below the free reactants in electronic energy, where transition-state theory overstates the rate. No barrier was sought on the way into the complex before it."]}, "run_times": ["search over shapes, conformers and spins, with the learned potential OrbMol-v2, 4 runs (2 to 13 atoms): 12 to 83 s each on 4 vCPUs (AMD EPYC, Intel Xeon).", "ωB97X-D3(BJ) relaxations and vibrations, and single points in four functionals, in PySCF, 2 runs (7 to 13 atoms): 8,030 to 10,716 s each on 16 vCPUs (AMD EPYC).", "ωB97X-D3(BJ) relaxations and vibrations, and single points in four functionals, in PySCF, 2 runs (2 to 8 atoms): 10 to 142 s each on 4 vCPUs (AMD EPYC).", "search for a reaction's path, with the learned potential OrbMol-v2, 2 runs (15 atoms): 425 to 521 s each on 16 vCPUs (AMD EPYC).", "ωB97X-D3(BJ) saddle search and vibrations, and single points in four functionals, in PySCF (15 atoms): 5,945 s on 16 vCPUs (AMD EPYC).", "ωB97X-D3(BJ) relaxation of a complex, its vibrations, and single points in four functionals, in PySCF, 2 runs (15 atoms): 2,514 to 4,005 s each on 16 vCPUs (AMD EPYC)."]}